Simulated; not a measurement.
{"formula": "Cs2PoO3", "space_group": "P321", "property": "band gap", "method": {"name": "HSE06, without phonons or spin–orbit coupling, but for the values that name the coupling", "program": "dft", "known_error": "In our tests on crystals other than halides to which it gave 4 to 6 eV, HSE06 missed 14 measured band gaps by 0.4 eV on average, nearly always too narrow, and 28 edges of absorption by as much, either way."}, "notes": ["HSE06's band edges were sought on its k-mesh, at points where the ground state's bands lie at or near their edges, and where its own levels pointed to a narrower gap. So a place that symmetry doesn't fix is usually taken from those bands, and is only rough.", "The change that spin–orbit coupling makes to the gap is from HSE06 made self-consistent with it.", "Coordinates of k are in the reciprocal axes of the conventional cell.", "The remaining notes are on the crystal's structure and ground state.", "Nearly all the compounds of Po from which the hull is built are copies of like elements' compounds, so a missing competing phase is likelier than usual."], "values": {"band_gap_eV": 4.42, "gap_type": "indirect", "valence_top_at": "A", "conduction_bottom_at": "K", "least_direct_gap_eV": 4.63, "least_direct_gap_at": "near k = (0.33, 0.33, 0.13)", "band_gap_with_spin_orbit_eV": 4.36, "least_direct_gap_with_spin_orbit_eV": 4.49}, "structure": {"cell": {"a": 6.795, "c": 7.779}, "sites": [["Cs", "1a", 0, 0, 0], ["Cs", "1b", 0, 0, 0.5], ["Cs", "2d", "1/3", "2/3", 0.1156], ["Po", "2d", "1/3", "2/3", 0.6367], ["O", "6g", 0.1121, 0.3875, 0.757]], "relaxed_in": "r²SCAN+rVV10", "starting_structure": "a guess, made by putting other elements into another crystal's structure, with its cell estimated from like compounds, by learned potentials and a fit to DFT's volumes"}, "ground_state": {"method": "r²SCAN+rVV10", "program": "dft", "energy_above_hull_meV_per_atom": 0, "band_gap_eV": 3.57, "band_gap_with_spin_orbit_eV": 3.51, "magnetic_order": "none"}, "run_times": {"this_property": ["HSE06 single point with band energies, 2 runs (12 atoms, 18 k-points): 20 s (bands at 1 k-point) and 32 s (bands at 4 k-points) on 16 vCPUs.", "HSE06+SOC single point with band energies (12 atoms, 18 k-points, bands at 1 k-point): 3.7 min on 16 vCPUs (AMD EPYC).", "Together these used 73 vCPU-minutes."]}}